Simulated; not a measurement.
{"reaction": "Ni(Me-amd)2 + AlCl3 → Ni(Me-amd)Cl + Al(Me-amd)Cl2", "what": "Exchange of ligands in the gas: Me-amd on Ni changes places with Cl on the Al of AlCl3.", "abbreviations": {"Me-amd": "N,N'-dimethylacetamidinate, C4H9N2"}, "about": "One reaction of two uncharged molecules in the gas. The first is a precursor for atomic layer or chemical vapour deposition, a fragment of one or the product of its earlier exchanges, and the other a co-reactant, etchant, by-product or radical that it may meet. Such reactions run where doses overlap, and are only analogues of those on a surface. The reaction was listed by rule, so the same pair may react faster in another way, and its molecules may never have been made. Each is taken as a monomer, though some, such as BH3 and many of Al's, dimerise. Formulas show which atoms are joined, and no multiple bonds.", "method": {"program": "PySCF 2.15.1, in Gaussian basis sets with density fitting. Elements beyond Kr have scalar-relativistic core potentials, and lighter ones no relativity.", "search": "The learned potential OrbMol-v2 searched each molecule's shapes, conformers and spins. It sought the path from random guesses with the bonds half made, and by drawing the free molecules together, and followed each saddle down on both sides. Isomers of one complex are taken to interconvert freely.", "structures": "The lowest few forms of each molecule and the lowest path's saddles were relaxed in ωB97X-D3(BJ), in def2-TZVP with def2-SVP on C and H. So were that path's intermediates, and the reactants' complex and the deepest one where the potential binds them by over 34 kJ/mol, in one whole spin. That functional also gave the harmonic vibrations (by finite differences), the dipoles, the Mayer bond orders and the Hirshfeld charges, whose free atoms are spherical, spin-restricted Hartree–Fock ones.", "energies": "Single points on those structures in def2-TZVPD, with no counterpoise correction. ωB97M-V is the main method, and each molecule has the spin that is lowest in it. Open shells are unrestricted, and so is a singlet saddle, pair's complex or molecule with a partly filled d shell, where ωB97X-D3(BJ) finds that lower. Those states were tested for stability only in that functional, from which the others start. The d⁰ molecules of Cr, Ru and Os were tested too, unless a doubt says otherwise, but are taken as open shells only where all four functionals prefer that by 8 kJ/mol or more, since exact exchange favours it. Other singlet molecules are restricted and untested. r²SCAN has no exact exchange, and usually puts barriers too low. Spin–orbit coupling is left out, but for the levels of free O, OH and halogen atoms, which are from separate first-order PBE0 runs in our DFT code.", "thermal_terms": "Ideal gases at 1 bar, of rigid rotors with unscaled harmonic vibrations, each in one conformer. The entropy of modes under about 100 cm⁻¹ is damped by Grimme's formula. All the methods share these terms.", "rates": "Transition-state theory from the free reactants over each saddle, with Eckart's tunnelling. That is in series with their meeting, as hard spheres 5 Å across, and with the products' parting, by detailed balance with such a meeting (or for a single product, with its falling apart at kT/h). They're forward rates, in the limit of high pressure, with any complex in a steady state. An error of 10 kJ/mol changes one eightfold at 300 °C. The shared entropies' error can be tenfold too, and isn't in the spread."}, "known_errors": ["Against measurements on small molecules, ωB97M-V missed three of our five marks. Its reaction enthalpies are off by 7 kJ/mol on average (8%) in 27 cases with no transition metal, which passed, and by 20 (24%) in 14 with one, which missed. Its 16 rates of abstraction are off threefold on average, which passed. Its 12 other rates are off twentyfold, and their changes between like cases by 106%, which missed. The worst are its only two of transition metals: Ti(NMe2)4 with NH3 is ten million times too slow, for no known reason, and Fe(CO)4 with H2, which changes spin, 20,000 times too fast. Its 20 activation energies are off by 7 kJ/mol (42%), which missed. In that order CCSD(T), which lacks that Ti case, is off by 6%, 16%, elevenfold, eightfold and 21%. Four more cases have no calculated rate. Nearly all the rates are of silanes and germanes, and none is of Mo, W, Ru, Rh or Ir, nor of an exchange between centres, a silylation, an addition to an oxo or a transfer of O.", "In 47 random cases with a rate, most of them small, a separate search from other random starts gave one over ten times higher in 1 (2%), by 300,000 times, and over ten times lower in 2.", "DFT refines only the potential's lowest saddle for a stage, unless that fails. "], "molecules": {"Ni(Me-amd)2": {"spin": "singlet", "other_spins_over_it_kJ_mol": {"triplet": {"ωB97M-V": 24.0, "PW6B95-D3(BJ)": 24.0, "PBE0-D3(BJ)": 18.0, "r²SCAN-D4": 35.5}}, "reacting_bonds": ["Ni–N 1.92 Å, order 0.61; summed over that group's 2 donor atoms, 1.21"], "charges_e": ["Ni +0.18"], "dipole_D": 0.03, "symmetry_number": 2}, "AlCl3": {"spin": "singlet", "reacting_bonds": ["Al–Cl 2.07 Å, order 1.27"], "charges_e": ["Al +0.54"], "dipole_D": 0.0, "symmetry_number": 6}, "Ni(Me-amd)Cl": {"spin": "triplet", "other_spins_over_it_kJ_mol": {"singlet, as one determinant that mixes spins (⟨S²⟩ is 0.62 in ωB97M-V), so the pure spin's gap can be twice this": {"ωB97M-V": 37.9, "PW6B95-D3(BJ)": 32.0, "PBE0-D3(BJ)": 36.0, "r²SCAN-D4": 33.7}}, "reacting_bonds": ["Ni–Cl 2.13 Å, order 0.99"], "charges_e": ["Ni +0.36"], "dipole_D": 6.58, "symmetry_number": 1}, "Al(Me-amd)Cl2": {"spin": "singlet", "reacting_bonds": ["Al–N 1.90 Å, order 0.73; summed over that group's 2 donor atoms, 1.46"], "charges_e": ["Al +0.46"], "dipole_D": 6.82, "symmetry_number": 2}}, "reaction_enthalpy_at_298_K_kJ_mol": {"ωB97M-V": -95.8, "PW6B95-D3(BJ)": -96.6, "PBE0-D3(BJ)": -103.8, "r²SCAN-D4": -84.5, "range": "19.3 kJ/mol, 20% of their mean size", "signs": "agree"}, "of_which_zero_point_kJ_mol": 0.7, "reaction_entropy_at_298_K_J_mol_K": 35.3, "ωB97M-V_reaction_free_energy_at_1_bar_kJ_mol": {"100 °C": -108.9, "200 °C": -112.4, "300 °C": -115.9, "400 °C": -119.3}, "paths": [{"whole_spin": "singlet", "tries": 312, "path": "None was found, which doesn't show that the reaction is slow.", "lowest_complexes_found": [{"what": "the products' complex", "enthalpy_over_the_free_reactants_at_298_K_kJ_mol": {"ωB97M-V": -243.9, "PW6B95-D3(BJ)": -236.1, "PBE0-D3(BJ)": -239.8, "r²SCAN-D4": -239.0, "range": "7.8 kJ/mol, 3% of their mean size", "signs": "agree"}, "entropy_at_298_K_J_mol_K": -207.5, "parting": ["Ni–N 1.89 Å, order 0.62", "Al–Cl 4.71 Å, order 0.00"], "forming": ["Ni–Cl 2.15 Å, order 0.91", "Al–N 1.86 Å, order 0.85"], "other_bonds_between_the_two": ["N–Al 1.90 Å, order 0.68"], "charge_on_the_first_reactants_atoms_e": 0.43}, {"what": "the reactants' complex", "enthalpy_over_the_free_reactants_at_298_K_kJ_mol": {"ωB97M-V": -207.5, "PW6B95-D3(BJ)": -202.6, "PBE0-D3(BJ)": -202.8, "r²SCAN-D4": -199.3, "range": "8.2 kJ/mol, 4% of their mean size", "signs": "agree"}, "entropy_at_298_K_J_mol_K": -194.9, "parting": ["Ni–N 1.93 Å, order 0.50; summed over that group's 2 donor atoms, 0.96", "Al–Cl 2.14 Å, order 1.03"], "forming": ["Ni–Cl 2.94 Å, order 0.07", "Al–N 1.93 Å, order 0.65"], "charge_on_the_first_reactants_atoms_e": 0.34}]}, {"whole_spin": "triplet", "tries": 92, "path": "The lowest found. A lower one may exist.", "stages": [{"no_barrier": "On the potential the free reactants can fall together into an intermediate with both the old and the new bonds with no barrier. ωB97X-D3(BJ) single points at 14 places on that approach, from -26 to -228 kJ/mol over those molecules in their lowest spins, show none over 4 kJ/mol, though one between two of them wouldn't show, and that functional and basis tend to bind more than ωB97M-V does."}, {"saddle_between": "an intermediate with both the old and the new bonds and the products' complex, by descents in DFT", "imaginary_mode_cm-1": "38i", "enthalpy_over_the_free_reactants_at_298_K_kJ_mol": {"ωB97M-V": -174.8, "PW6B95-D3(BJ)": -175.6, "PBE0-D3(BJ)": -178.3, "r²SCAN-D4": -156.1, "range": "22.2 kJ/mol, 13% of their mean size", "signs": "agree"}, "of_which_zero_point_kJ_mol": 3.3, "entropy_at_298_K_J_mol_K": -169.9, "parting": ["Ni–N 3.16 Å, order 0.00", "Al–Cl 2.40 Å, order 0.53"], "forming": ["Ni–Cl 2.28 Å, order 0.63", "Al–N 1.91 Å, order 0.76; summed over that group's 2 donor atoms, 1.39"], "other_bonds_between_the_two": ["Ni–Cl 2.35 Å, order 0.48", "C–Al 2.37 Å, order 0.13"], "charge_on_the_first_reactants_atoms_e": 0.2, "spin_on_them": 1.89, "structure_Å": "Ni 0.00 0.00 0.00; C -3.56 -0.93 3.94; H -4.25 -0.48 3.21; H -3.41 -0.21 4.75; H -4.04 -1.83 4.36; N -2.28 -1.23 3.34; C -2.00 -2.30 2.64; C -2.95 -3.45 2.41; H -3.87 -3.07 1.93; H -3.23 -3.90 3.37; H -2.51 -4.22 1.77; N -0.76 -2.21 2.13; C -0.08 -3.26 1.41; H 0.95 -2.94 1.23; H -0.04 -4.20 1.99; H -0.55 -3.47 0.43; C 0.17 2.19 -2.37; H 0.35 2.09 -3.46; H -0.62 2.95 -2.23; H 1.09 2.59 -1.93; N -0.14 0.92 -1.75; C -1.20 0.19 -2.06; C -2.18 0.52 -3.14; H -1.76 1.21 -3.88; H -3.07 1.00 -2.70; H -2.52 -0.39 -3.65; N -1.32 -0.84 -1.23; C -2.56 -1.58 -1.10; H -2.94 -1.94 -2.07; H -2.38 -2.47 -0.47; H -3.35 -0.98 -0.61; Al -0.53 -0.47 2.88; Cl 0.23 0.16 4.76; Cl -1.39 1.11 1.53; Cl 1.54 -0.23 1.67"}]}], "rates": {"whole_spin": "triplet", "caution": "Some of these results are doubtful; see the notes after them.", "°C": [100, 200, 300, 400], "log10_rate_constant_cm3_per_molecule_and_s": {"ωB97M-V": [-9.6, -9.6, -9.5, -9.5], "PW6B95-D3(BJ)": [-9.6, -9.6, -9.5, -9.5], "PBE0-D3(BJ)": [-9.6, -9.6, -9.5, -9.5], "r²SCAN-D4": [-9.6, -9.6, -9.5, -9.5], "range": [0.0, 0.0, 0.0, 0.0]}, "ωB97M-V_log10_chance_per_collision": [0.0, 0.0, 0.0, 0.0], "ωB97M-V_limited_at_300_°C_by": "the reactants' meeting, so this is only a ceiling, and the need to line up can make the real rate far lower", "ωB97M-V_tunnelling_factor_at_the_highest_saddle": [1.0, 1.0, 1.0, 1.0], "notes_on_the_results": {"caution": ["The singlet path has no rate, and may lie lower."]}}, "doubts": ["Some of these results are doubtful; see the notes after them."], "notes_on_the_results": {"doubts": ["The rate is the triplet path's, which the reactants in their lowest spins can reach only by a change of spin. That crossing wasn't calculated, and can make it far slower.", "Its highest saddle lies below the free reactants in electronic energy, where transition-state theory overstates the rate.", "The singlet path has no rate, and may lie lower."]}, "run_times": ["search over shapes, conformers and spins, with the learned potential OrbMol-v2 (31 atoms): 342 s on 16 vCPUs (AMD EPYC).", "ωB97X-D3(BJ) relaxations and vibrations, and single points in four functionals, in PySCF (31 atoms): 16,177 s on 16 vCPUs (AMD EPYC).", "search over shapes, conformers and spins, with the learned potential OrbMol-v2, 3 runs (4 to 18 atoms): 13 to 104 s each on 4 vCPUs (AMD EPYC).", "ωB97X-D3(BJ) relaxations and vibrations, and single points in four functionals, in PySCF (4 atoms): 68 s on 4 vCPUs (AMD EPYC).", "ωB97X-D3(BJ) relaxations and vibrations, and single points in four functionals, in PySCF, 2 runs (17 to 18 atoms): 1,350 to 9,311 s each on 8 vCPUs (AMD EPYC, Intel Xeon).", "search for a reaction's path, with the learned potential OrbMol-v2, 3 runs (35 atoms): 1,627 to 4,085 s each on 16 vCPUs (AMD EPYC, Intel Xeon).", "ωB97X-D3(BJ) relaxation of a complex, its vibrations, and single points in four functionals, in PySCF, 2 runs (35 atoms): 19,058 to 22,043 s each on 32 vCPUs (AMD EPYC, Intel Xeon).", "ωB97X-D3(BJ) single points along a path, in PySCF (35 atoms): 14,288 s on 32 vCPUs (Intel Xeon).", "single points along a path in PySCF, with no result as it passed its time limit: 60,004 s on 32 vCPUs (AMD EPYC).", "ωB97X-D3(BJ) single points along a path, and a saddle search from its top, in PySCF (35 atoms): 56,596 s on 60 vCPUs (Intel Xeon)."]}